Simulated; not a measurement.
{"series": "Ordered monolayers: R = butyl; bare Cu(100); 3.94 molecules per nm²", "what_changes": "the head", "about": "These values are gathered from the members' own records, and the series may have further members that aren't given here. A pair of members is compared in the methods that have both. The methods disagree on it if two put it in opposite orders, each by more than any stated margin, and it's otherwise too close to tell if one is within that margin. Signs are counted likewise. A percentage is null where the mean size is within the margin. Agreement between methods doesn't show that they're right.", "quantities": [{"quantity": "the energy of the equation, per molecule, in eV", "methods_and_checks": ["Plane-wave PAW DFT in VASP 6.6.1, at 0 K with no vibrations. rev-vdW-DF2 relaxed the structures, and r²SCAN+rVV10, optB88-vdW and BEEF-vdW are single points on those. These calculations missed our marks against measured monolayers, as their changes of work function are off by 69 to 87%, mostly too negative, and their energies are unchecked. A second, harder search of 55 random layers found a packing over 0.1 eV lower for 3 of them, by up to 0.3 eV (16%). It moved their changes of work function, which depend strongly on the packing, by about 0.14 eV (12%) on average, and by up to 1.6 eV."], "members": [{"member": "R–COOH → RCOO* + ½ H₂", "rev-vdW-DF2": -1.17, "r²SCAN+rVV10": -1.49, "optB88-vdW": -1.42, "BEEF-vdW": -0.76}, {"member": "R–C≡CH → RCC* + ½ H₂", "rev-vdW-DF2": -1.33, "r²SCAN+rVV10": -1.69, "optB88-vdW": -1.36, "BEEF-vdW": -0.71}, {"member": "R–NH₂ → RNH₂*", "rev-vdW-DF2": -0.96, "r²SCAN+rVV10": -1.12, "optB88-vdW": -1.11, "BEEF-vdW": -0.55}, {"member": "R–OH → RO* + ½ H₂", "rev-vdW-DF2": -0.66, "r²SCAN+rVV10": -0.88, "optB88-vdW": -0.85, "BEEF-vdW": -0.3}, {"member": "R–PO(OH)₂ → RPO₃* + H₂", "rev-vdW-DF2": -1.54, "r²SCAN+rVV10": -1.98, "optB88-vdW": -1.82, "BEEF-vdW": -1.09}, {"member": "R–PO(OH)₂ → RPO₃H* + ½ H₂", "rev-vdW-DF2": -1.89, "r²SCAN+rVV10": -2.19, "optB88-vdW": -2.16, "BEEF-vdW": -1.45}, {"member": "R–SH → RS* + ½ H₂", "rev-vdW-DF2": -1.71, "r²SCAN+rVV10": -1.99, "optB88-vdW": -1.79, "BEEF-vdW": -1.29}, {"member": "R–SO₃H → RSO₃* + ½ H₂", "rev-vdW-DF2": -1.6, "r²SCAN+rVV10": -1.97, "optB88-vdW": -1.86, "BEEF-vdW": -1.28}], "agreement": {"margin": 0.1, "all methods": {"on_each_member's_sign": {"agree": 8, "disagree": 0}, "on_each_pair's_order": {"agree": 24, "disagree": 0, "too_close_to_tell": 4}}, "r²SCAN+rVV10 against rev-vdW-DF2": {"on_each_member's_sign": {"agree": 8, "disagree": 0}, "on_each_pair's_order": {"agree": 25, "disagree": 0, "too_close_to_tell": 3}, "mean_difference": -0.306, "mean_absolute_difference_as_percent_of_the_mean_size": 22.6, "mean_absolute_difference_in_changes_between_members_as_percent_of_their_mean_size": 21.4}, "optB88-vdW against rev-vdW-DF2": {"on_each_member's_sign": {"agree": 8, "disagree": 0}, "on_each_pair's_order": {"agree": 24, "disagree": 0, "too_close_to_tell": 4}, "mean_difference": -0.189, "mean_absolute_difference_as_percent_of_the_mean_size": 13.9, "mean_absolute_difference_in_changes_between_members_as_percent_of_their_mean_size": 22.3}, "BEEF-vdW against rev-vdW-DF2": {"on_each_member's_sign": {"agree": 8, "disagree": 0}, "on_each_pair's_order": {"agree": 25, "disagree": 0, "too_close_to_tell": 3}, "mean_difference": 0.429, "mean_absolute_difference_as_percent_of_the_mean_size": 31.6, "mean_absolute_difference_in_changes_between_members_as_percent_of_their_mean_size": 19.1}}}, {"quantity": "the change of work function, in eV", "methods_and_checks": ["Plane-wave PAW DFT in VASP 6.6.1, at 0 K with no vibrations. rev-vdW-DF2 relaxed the structures, and r²SCAN+rVV10, optB88-vdW and BEEF-vdW are single points on those. These calculations missed our marks against measured monolayers, as their changes of work function are off by 69 to 87%, mostly too negative, and their energies are unchecked. A second, harder search of 55 random layers found a packing over 0.1 eV lower for 3 of them, by up to 0.3 eV (16%). It moved their changes of work function, which depend strongly on the packing, by about 0.14 eV (12%) on average, and by up to 1.6 eV."], "members": [{"member": "R–COOH → RCOO* + ½ H₂", "rev-vdW-DF2": -0.84, "r²SCAN+rVV10": -0.88, "optB88-vdW": -0.86, "BEEF-vdW": -0.68}, {"member": "R–C≡CH → RCC* + ½ H₂", "rev-vdW-DF2": -1.56, "r²SCAN+rVV10": -1.6, "optB88-vdW": -1.53, "BEEF-vdW": -1.44}, {"member": "R–NH₂ → RNH₂*", "rev-vdW-DF2": -2.4, "r²SCAN+rVV10": -2.46, "optB88-vdW": -2.36, "BEEF-vdW": -2.35}, {"member": "R–OH → RO* + ½ H₂", "rev-vdW-DF2": -1.33, "r²SCAN+rVV10": -1.35, "optB88-vdW": -1.34, "BEEF-vdW": -1.19}, {"member": "R–PO(OH)₂ → RPO₃* + H₂", "rev-vdW-DF2": -0.09, "r²SCAN+rVV10": -0.02, "optB88-vdW": -0.04, "BEEF-vdW": 0.16}, {"member": "R–PO(OH)₂ → RPO₃H* + ½ H₂", "rev-vdW-DF2": -1.32, "r²SCAN+rVV10": -1.34, "optB88-vdW": -1.23, "BEEF-vdW": -1.14}, {"member": "R–SH → RS* + ½ H₂", "rev-vdW-DF2": -1.62, "r²SCAN+rVV10": -1.67, "optB88-vdW": -1.59, "BEEF-vdW": -1.46}, {"member": "R–SO₃H → RSO₃* + ½ H₂", "rev-vdW-DF2": -2.01, "r²SCAN+rVV10": -2.07, "optB88-vdW": -1.95, "BEEF-vdW": -1.81}], "agreement": {"margin": 0.3, "all methods": {"on_each_member's_sign": {"agree": 7, "disagree": 0, "too_close_to_tell": 1}, "on_each_pair's_order": {"agree": 22, "disagree": 0, "too_close_to_tell": 6}}, "r²SCAN+rVV10 against rev-vdW-DF2": {"on_each_member's_sign": {"agree": 7, "disagree": 0, "too_close_to_tell": 1}, "on_each_pair's_order": {"agree": 22, "disagree": 0, "too_close_to_tell": 6}, "mean_difference": -0.0275, "mean_absolute_difference_as_percent_of_the_mean_size": 3.2, "mean_absolute_difference_in_changes_between_members_as_percent_of_their_mean_size": 5.2}, "optB88-vdW against rev-vdW-DF2": {"on_each_member's_sign": {"agree": 7, "disagree": 0, "too_close_to_tell": 1}, "on_each_pair's_order": {"agree": 22, "disagree": 0, "too_close_to_tell": 6}, "mean_difference": 0.0337, "mean_absolute_difference_as_percent_of_the_mean_size": 3.0, "mean_absolute_difference_in_changes_between_members_as_percent_of_their_mean_size": 5.1}, "BEEF-vdW against rev-vdW-DF2": {"on_each_member's_sign": {"agree": 7, "disagree": 0, "too_close_to_tell": 1}, "on_each_pair's_order": {"agree": 22, "disagree": 0, "too_close_to_tell": 6}, "mean_difference": 0.158, "mean_absolute_difference_as_percent_of_the_mean_size": 11.3, "mean_absolute_difference_in_changes_between_members_as_percent_of_their_mean_size": 8.3}}}]}